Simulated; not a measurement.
{"formula": "ZrAt2", "space_group": "P2_1/m", "property": "orbital make-up of the electronic states", "method": {"name": "r²SCAN+rVV10, with Löwdin's projections of the states", "program": "our DFT code", "known_error": "In our tests on 61 crystals, our DFT code and VASP agreed within 0.05 eV on a centre and 1 point on a share nine times in ten, but another choice of orbitals often changes a share by 10 to 60% of itself, and typically moves a centre by 0.1 eV, or by 0.3 for an early metal's d and 0.7 for a metal's p."}, "notes": ["Our DFT code projects the states on free atoms' orbitals, made orthogonal by Löwdin's method, and our own script averages over energy, so counts and shares are approximate.", "A shell's centre is the mean energy of the middle 80% of its filled states, over all its element's atoms, and its marks are the means around their 10% and 90% points. Its count includes its share of the bonds, so a formally empty shell has one too.", "Energies are from the valence-band top, and states are counted down to −17 eV. A shell may have gaps between its marks, so its centre is a mean and needn't be a level. Weight in a distant band can pull a mark far out, and the centre too.", "The shares of the highest filled and the lowest empty state are means over any states that are degenerate with them. Those within 0.3 eV can differ, since a flatter band nearby can outweigh that state.", "The rest of the states lies in shells that aren't named, such as most elements' outer s, or in no orbital, as between the atoms. Most metals' empty p shells aren't projected on, so their neighbours' counts and shares take in part of that weight.", "These states are calculated without spin–orbit coupling, which would split At 6p.", "The remaining notes are on the crystal's structure and ground state.", "Nearly all the compounds of At from which the hull is built are copies of like elements' compounds, so a missing competing phase is likelier than usual.", "Spin–orbit coupling, left out unless a result names it, is strong in At. In our r²SCAN tests it raised four astatides' formation energies by 0.2 eV per At atom, lowered KAtF₄'s by as much, and narrowed the astatides' gaps by up to 0.9 eV."], "caution": "The crystal's structure or ground state is in some doubt; see the notes after the results.", "values": {"filled_shells": {"Zr 4d": {"electrons_per_atom": 3.2, "centre_eV": -1.98, "lower_mark_eV": -6.1, "upper_mark_eV": -0.4}, "At 6p": {"electrons_per_atom": 5.1, "centre_eV": -3.88, "lower_mark_eV": -5.4, "upper_mark_eV": -2.4}}, "shares_within_0.3_eV_of_the_valence_band_top_percent": {"Zr 4d": 78, "At 6p": 16, "the rest": 6}, "shares_within_0.3_eV_of_the_conduction_band_bottom_percent": {"Zr 4d": 87, "At 6p": 10, "the rest": 3}, "shares_of_the_highest_filled_state_percent": {"Zr 4d": 75, "At 6p": 19, "the rest": 6}, "shares_of_the_lowest_empty_state_percent": {"Zr 4d": 92, "At 6p": 6, "the rest": 2}}, "structure": {"cell": {"a": 7.028, "b": 3.847, "c": 15.478, "beta": 94.4}, "sites": [["Zr", "2e", 0.1818, 0.25, 0.497], ["Zr", "2e", 0.6825, 0.25, 0.0034], ["At", "2e", 0.0984, 0.25, 0.1093], ["At", "2e", 0.3933, 0.25, 0.8507], ["At", "2e", 0.5605, 0.25, 0.3906], ["At", "2e", 0.9418, 0.25, 0.6492]], "relaxed_in": "r²SCAN+rVV10", "starting_structure": "a guess, made by putting other elements into another crystal's structure, with its cell estimated from like compounds, by learned potentials and a fit to DFT's volumes"}, "ground_state": {"method": "r²SCAN+rVV10", "program": "our DFT code", "energy_above_hull_meV_per_atom": 0, "magnetic_order": "none"}, "notes_on_the_results": {"notes": ["The remaining notes are on the crystal's structure and ground state.", "In r²SCAN+rVV10, a gap as narrow as this crystal's is often half the real one, or less."]}, "run_times": {"this_property": ["Our DFT code, r²SCAN+rVV10 single point with density of states (12 atoms, 96 k-points, 480-point k-mesh for the density of states): 2.5 min on 16 vCPUs (Intel Xeon)."]}}